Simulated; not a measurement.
{"material": "I4/mcm KN₃(112) on P4mm BaTiO₃(100)", "family": "junctions of semiconductors and insulators", "design": {"substrate": "BaTiO3", "film": "KN3", "fit": 1}, "method": "One abrupt interface between two stoichiometric slabs in vacuum, at 0 K, with the film strained to the substrate. Indices are on the axes of each space group's standard setting. Each crystal was relaxed beforehand in r²SCAN+rVV10 in VASP. The learned potential PET-MAD ranked its faces and endings, and with D3 chose the arrangement, and but for magnetic metals and some other magnets set the film's thinning and inner displacements and each slab's far face, which DFT holds as they are. r²SCAN+rVV10 in our DFT code (PAW, 480 eV, dipole correction) relaxed up to 6 Å on each side of the interface, and the same atoms of each slab alone, for up to three pairs of endings. The values are those of the pair with the highest work of separation less the cost of its two cuts, which is the potential's less what the bare slabs gain in DFT. Band edges are those of the unstrained bulk crystals in HSE06, plus any spin–orbit shift from r²SCAN in VASP, lined up by the atoms' potentials in each slab's middle, and followed to the interface along any field there.", "check_against_measurements": {"summary": "The valence offsets were compared with published measurements on 103 pairs, whatever face was measured, and the conduction offsets on 40, many of them derived from measured gaps. They were 0.91 and 0.93 eV off (root mean square). Half of the valence offsets were within 0.38 eV, but 19 missed by over 1 eV, and the worst by 3.9 eV. Sorted afterwards, those with a face that is said to be made neutral by a partly filled plane, or with a warning of a field, did no better than predicting no change, and those with a gap of over 6 eV were about 1.2 eV off. The work and the dipole are unchecked. About a fifth of the library was added after this comparison: most of its magnets, ordered alloys and semimetals, every crystal of over 24 atoms, and those with Pr, Nd or a noble gas.", "properties": {"valence offset": {"bar": "missed, with a mean error in a change of 0.92 eV, against a bar of 0.35 and 1.76 for predicting no change", "least_change_taken_as_resolved": "0.95 eV"}, "conduction offset": {"bar": "missed, with a mean error in a change of 0.70 eV, against a bar of 0.35 and 1.42 for predicting no change", "least_change_taken_as_resolved": "0.95 eV"}}}, "warnings": ["Nothing tests how far the two crystals would react in time, or whether this interface could be grown. Other faces, endings or oxygen contents can give very different values."], "caution": "Some of these results are doubtful; see the notes after them.", "substrate": {"formula": "BaTiO3", "space_group": "P4mm", "lattice_lengths_A": [3.976, 3.976, 4.038], "face": "(100)", "cells_in_the_ending": 1, "outer_planes_before_relaxing": "TiO₂, BaO at 2.0 Å", "on_the_relaxed_bare_face": "each element's outermost atom lies at a depth of 0.0 Å for O, 0.1 Å for Ti and 1.9 Å for Ba", "hse06_gap_eV": 3.28, "r2scan_rvv10_gap_without_spin_orbit_coupling_eV": 2.21, "spin_orbit_coupling_included": true, "bare_ionisation_energy_eV": 7.46, "bare_electron_affinity_eV": 4.18}, "film": {"formula": "KN3", "space_group": "I4/mcm", "lattice_lengths_A": [6.058, 6.058, 6.907], "face": "(112)", "cells_in_the_ending": 1, "outer_planes_before_relaxing": "N, K₂N₄ at 0.7 Å, N at 1.5 Å, N at 2.7 Å", "on_the_relaxed_bare_face": "each element's outermost atom lies at a depth of 0.0 Å for N and 0.5 Å for K", "note": "The lattice lengths are the unstrained crystal's, and the bare levels the strained film's.", "hse06_gap_eV": 5.52, "r2scan_rvv10_gap_without_spin_orbit_coupling_eV": 4.62, "spin_orbit_coupling_included": false, "bare_ionisation_energy_eV": 5.48, "bare_electron_affinity_eV": -0.04}, "fit": "2 cells of KN₃(112) on 6 of BaTiO₃(100), with [11-1] along [011], in 96.3 Å² and 262 atoms; the film is strained by +3.1% and −0.9% in the plane and +0.0% along its normal", "values": {"valence_offset_eV": 0.66, "conduction_offset_eV": 2.9, "work_of_separation_J_per_m2": 0.84, "shortest_distance_across_A": 2.18, "interface_dipole_eV": -1.31, "alignment": "staggered (type II), with the lower conduction edge in BaTiO₃ and the higher valence edge in KN₃"}, "standard_errors": {}, "definitions": {"valence_offset_eV": "The film's valence edge less the substrate's.", "conduction_offset_eV": "The film's conduction edge less the substrate's.", "work_of_separation_J_per_m2": "The energy to part the interface into two relaxed slabs, with the film still strained.", "shortest_distance_across_A": "The shortest distance between an atom of the substrate and one of the film.", "interface_dipole_eV": "How far joining raises the film's levels against the substrate's, from where a common vacuum level puts them."}, "search": ["the learned potential PET-MAD, with D3's dispersion, relaxed 32 placings of 2 pairs of endings, and has a work of separation of 0.89 J/m² for this one", "BaTiO₃ ends, before relaxing and in one cell of its face, in TiO₂, BaO at 2.0 Å", "KN₃ ends, before relaxing and in one cell of its face, in N, K₂N₄ at 0.7 Å, N at 1.5 Å, N at 2.7 Å"], "other_endings": ["in the same DFT with BaTiO₃ ending in BaO, TiO₂ at 2.0 Å, which ranks 0.49 J/m² behind: valence offset −1.59 eV, conduction offset +0.65 eV, dipole +0.07 eV and work of separation 0.35 J/m², with a bare ionisation energy of 3.83 eV for BaTiO₃ and K–O nearest across (its joined cell's furthest atom, of N, moved 0.63 Å; less sure, for a slab that may have changed form)"], "bonding": "shortest distance across 2.18 Å (N–Ti, the film's atom first); contacts within 1.17 times their covalent radii and 0.7 Å of both atoms' shortest: N–Ti 4.2 per nm² at 2.18–2.27 Å, K–O 8.3 per nm² at 2.63–3.06 Å, K–Ti 2.1 per nm² at 3.31–3.32 Å", "structure": {"cell_A": [[3.976, 4.038, 0.0], [-11.928, 12.114, 0.0], [0.0, 0.0, 50.4]], "symbols": "Ba O Ti O O Ba O Ti O O Ba O Ti O O Ba O Ti O O Ba O Ti O O Ba O Ti O O Ba O Ti O O Ba O Ti O O Ba O Ti O O Ba O Ti O O Ba O Ti O O Ba O Ti O O Ba O Ti O O Ba O Ti O O Ba O Ti O O Ba O Ti O O Ba O Ti O O Ba O Ti O O Ba O Ti O O Ba O Ti O O Ba O Ti O O Ba O Ti O O Ba O Ti O O Ba O Ti O O Ba O Ti O O Ba O Ti O O Ba O Ti O O Ba O Ti O O Ba O Ti O O Ba O Ti O O N K K N N N N N N K K N N N N N N K K N N N N N N K K N N N N N N K K N N N N N N K K N N N N N N K K N N N N N N K K N N N N N N K K N N N N N N K K N N N N N N K K N N N N N N K K N N N N N N K K N N N N N N K K N N N N N", "substrate_atoms": 150, "positions_from_the_learned_potential_A": [[-7.94, 8.1, 6.71], [-5.97, 10.04, 6.67], [-5.95, 10.15, 8.56], [-5.97, 12.04, 8.57], [-7.96, 10.06, 8.58], [-7.95, 8.09, 10.62], [-5.97, 10.05, 10.61], [-5.96, 10.16, 12.58], [-5.96, 12.03, 12.58], [-7.95, 10.05, 12.58], [-7.95, 8.09, 14.56], [-5.96, 10.05, 14.56], [-5.96, 10.16, 16.55], [-5.96, 12.03, 16.55], [-7.95, 10.05, 16.55], [-7.95, 8.09, 18.54], [-5.96, 10.05, 18.54], [-6.05, 10.17, 20.54], [-5.96, 12.01, 20.54], [-7.92, 10.03, 20.52], [-3.99, 12.09, 22.59], [-5.97, 10.03, 22.53], [-6.09, 10.18, 24.49], [-5.98, 12.0, 24.5], [-7.89, 9.96, 24.56], [-7.94, 12.13, 6.71], [-5.97, 14.08, 6.67], [-9.92, 10.15, 8.56], [-9.94, 12.04, 8.57], [-7.96, 14.09, 8.58], [-7.95, 12.13, 10.62], [-5.97, 14.09, 10.61], [-9.94, 10.16, 12.58], [-9.94, 12.03, 12.58], [-7.95, 14.09, 12.58], [-7.95, 12.13, 14.56], [-5.96, 14.09, 14.56], [-9.94, 10.16, 16.55], [-9.94, 12.03, 16.55], [-7.95, 14.09, 16.55], [-7.95, 12.13, 18.54], [-5.96, 14.09, 18.54], [-6.04, 14.2, 20.48], [-9.93, 12.0, 20.52], [-7.91, 14.07, 20.53], [-8.03, 12.09, 22.57], [-5.94, 14.08, 22.49], [-6.11, 14.1, 24.34], [-9.92, 11.81, 24.69], [-7.94, 14.03, 24.38], [-3.97, 4.06, 6.71], [-2.0, 6.01, 6.67], [-1.97, 6.11, 8.56], [-1.99, 8.01, 8.57], [-3.98, 6.02, 8.58], [-3.97, 4.05, 10.62], [-1.99, 6.01, 10.61], [-1.99, 6.13, 12.58], [-1.99, 7.99, 12.58], [-3.98, 6.01, 12.58], [-3.98, 4.05, 14.56], [-1.99, 6.01, 14.56], [-1.99, 6.13, 16.55], [-1.99, 7.99, 16.55], [-3.98, 6.01, 16.55], [-3.98, 4.05, 18.54], [-1.99, 6.01, 18.54], [-2.05, 6.15, 20.47], [-1.96, 7.98, 20.52], [-3.92, 6.01, 20.52], [-3.98, 4.09, 22.56], [-1.97, 6.01, 22.48], [-1.99, 6.17, 24.31], [-1.95, 7.99, 24.43], [-3.75, 5.97, 24.65], [-3.97, 8.1, 6.71], [-2.0, 10.04, 6.67], [-5.95, 6.11, 8.56], [-5.97, 8.01, 8.57], [-3.98, 10.06, 8.58], [-3.97, 8.09, 10.62], [-1.99, 10.05, 10.61], [-5.96, 6.13, 12.58], [-5.96, 7.99, 12.58], [-3.98, 10.05, 12.58], [-3.98, 8.09, 14.56], [-1.99, 10.05, 14.56], [-5.96, 6.13, 16.55], [-5.96, 7.99, 16.55], [-3.98, 10.05, 16.55], [-3.98, 8.09, 18.54], [-1.99, 10.05, 18.54], [-2.06, 10.17, 20.54], [-5.95, 7.98, 20.53], [-3.93, 10.03, 20.55], [-4.04, 8.08, 22.56], [-1.94, 10.03, 22.52], [-2.14, 10.11, 24.49], [-5.91, 7.88, 24.54], [-3.93, 9.99, 24.49], [0.01, 0.02, 6.71], [-9.95, 14.08, 6.67], [2.0, 2.07, 8.56], [1.99, 3.97, 8.57], [-0.01, 1.98, 8.58], [0.0, 0.01, 10.62], [-9.94, 14.09, 10.61], [1.99, 2.09, 12.58], [1.99, 3.95, 12.58], [-0.0, 1.97, 12.58], [-0.0, 0.01, 14.56], [-9.94, 14.09, 14.56], [1.99, 2.09, 16.55], [1.99, 3.95, 16.55], [-0.0, 1.97, 16.55], [-0.0, 0.01, 18.54], [-9.94, 14.09, 18.54], [1.93, 2.11, 20.54], [2.02, 3.95, 20.54], [0.05, 1.98, 20.53], [0.01, 0.06, 22.58], [-9.93, 14.08, 22.52], [1.96, 2.22, 24.48], [2.06, 3.99, 24.46], [0.15, 1.96, 24.57], [0.01, 4.06, 6.71], [1.98, 6.01, 6.67], [-1.97, 2.07, 8.56], [-1.99, 3.97, 8.57], [-0.01, 6.02, 8.58], [0.0, 4.05, 10.62], [1.99, 6.01, 10.61], [-1.99, 2.09, 12.58], [-1.99, 3.95, 12.58], [-0.0, 6.01, 12.58], [-0.0, 4.05, 14.56], [1.99, 6.01, 14.56], [-1.99, 2.09, 16.55], [-1.99, 3.95, 16.55], [-0.0, 6.01, 16.55], [-0.0, 4.05, 18.54], [1.99, 6.01, 18.54], [-2.05, 2.11, 20.53], [-1.96, 3.95, 20.52], [0.05, 6.01, 20.53], [0.01, 4.05, 22.57], [-1.94, 2.01, 22.53], [-2.08, 2.15, 24.48], [-1.9, 3.94, 24.53], [0.06, 6.03, 24.48], [-1.98, 2.05, 43.73], [-6.64, 12.37, 43.24], [2.21, 3.4, 43.22], [-1.26, 2.79, 43.18], [-10.2, 11.89, 43.21], [-9.38, 11.06, 43.24], [-11.02, 12.74, 43.19], [-0.54, 3.53, 42.6], [-8.41, 13.69, 41.41], [0.62, 1.7, 40.57], [-8.28, 10.82, 40.6], [-7.77, 14.32, 40.66], [1.14, 5.23, 40.56], [1.96, 4.38, 40.54], [0.33, 6.08, 40.57], [-7.13, 14.96, 39.91], [-1.19, 3.05, 38.63], [-5.88, 13.18, 37.86], [3.0, 4.08, 37.91], [-0.44, 3.58, 37.89], [-9.4, 12.66, 37.88], [-8.37, 12.11, 37.94], [-10.42, 13.22, 37.83], [0.3, 4.12, 37.14], [-7.72, 14.58, 35.94], [1.5, 2.51, 35.17], [-7.51, 11.57, 35.23], [-6.98, 15.11, 35.2], [1.96, 6.03, 35.2], [-0.99, 1.43, 35.25], [0.93, 6.58, 35.14], [-10.21, 11.61, 34.45], [-0.34, 3.9, 33.25], [-9.01, 10.0, 32.49], [-0.13, 0.89, 32.54], [0.4, 4.44, 32.51], [-8.55, 13.52, 32.51], [-7.53, 12.96, 32.56], [-9.58, 14.08, 32.45], [1.15, 4.97, 31.77], [-10.96, 11.16, 30.56], [2.07, 3.06, 29.75], [-6.65, 12.46, 29.88], [-10.25, 11.78, 29.85], [-1.25, 2.62, 29.73], [-0.52, 1.72, 29.64], [-2.0, 3.53, 29.83], [-9.54, 12.38, 29.14], [0.43, 4.64, 27.92], [-8.46, 10.48, 27.2], [0.26, 0.45, 26.77], [1.15, 5.27, 27.26], [-8.36, 13.85, 26.97], [-7.27, 13.59, 27.29], [-9.45, 14.17, 26.65], [1.91, 5.91, 26.63], [-7.94, 8.11, 43.73], [-0.67, 6.31, 43.24], [-3.76, 9.46, 43.22], [-7.23, 8.85, 43.18], [-4.24, 5.84, 43.21], [-3.41, 5.0, 43.24], [-5.06, 6.68, 43.19], [-6.51, 9.59, 42.6], [-2.45, 7.63, 41.41], [-5.34, 7.76, 40.57], [-2.32, 4.76, 40.6], [-1.8, 8.27, 40.66], [-4.82, 11.28, 40.56], [-4.01, 10.44, 40.54], [-5.63, 12.14, 40.57], [-1.16, 8.9, 39.91], [-7.15, 9.1, 38.63], [0.08, 7.12, 37.86], [-2.96, 10.13, 37.91], [-6.41, 9.64, 37.89], [-3.43, 6.61, 37.88], [-2.4, 6.05, 37.94], [-4.46, 7.17, 37.83], [-5.66, 10.17, 37.14], [-1.76, 8.52, 35.94], [-4.47, 8.56, 35.17], [-1.54, 5.51, 35.23], [-1.01, 9.06, 35.2], [-4.0, 12.08, 35.2], [-6.95, 7.49, 35.25], [-5.03, 12.64, 35.14], [-4.25, 5.55, 34.45], [-6.31, 9.96, 33.25], [-3.05, 3.94, 32.49], [-6.09, 6.95, 32.54], [-5.56, 10.5, 32.51], [-2.59, 7.46, 32.51], [-1.56, 6.91, 32.56], [-3.62, 8.02, 32.45], [-4.82, 11.03, 31.77], [-4.82, 5.25, 30.47], [-3.59, 9.48, 29.73], [-0.72, 6.36, 29.89], [-4.15, 5.91, 29.77], [-6.99, 9.0, 29.94], [-6.18, 8.16, 29.95], [-7.81, 9.86, 29.92], [-3.47, 6.56, 29.07], [-5.81, 10.09, 26.64], [-2.29, 4.54, 27.18], [-4.18, 7.88, 26.52], [-5.22, 10.92, 27.26], [-1.43, 8.64, 27.01], [-1.0, 7.61, 27.34], [-1.92, 9.67, 26.68], [-4.65, 11.69, 27.9]], "relaxed_positions_A": [[-7.94, 8.1, 6.71], [-5.97, 10.04, 6.67], [-5.95, 10.15, 8.56], [-5.97, 12.04, 8.57], [-7.96, 10.06, 8.58], [-7.95, 8.09, 10.62], [-5.97, 10.05, 10.61], [-5.96, 10.16, 12.58], [-5.96, 12.03, 12.58], [-7.95, 10.05, 12.58], [-7.95, 8.09, 14.56], [-5.96, 10.05, 14.56], [-5.96, 10.16, 16.55], [-5.96, 12.03, 16.55], [-7.95, 10.05, 16.55], [-7.95, 8.09, 18.54], [-5.96, 10.05, 18.54], [-6.04, 10.16, 20.54], [-5.96, 12.01, 20.54], [-7.92, 10.03, 20.52], [-3.99, 12.08, 22.59], [-5.98, 10.03, 22.54], [-6.1, 10.17, 24.49], [-5.99, 11.99, 24.5], [-7.9, 9.95, 24.56], [-7.94, 12.13, 6.71], [-5.97, 14.08, 6.67], [-9.92, 10.15, 8.56], [-9.94, 12.04, 8.57], [-7.96, 14.09, 8.58], [-7.95, 12.13, 10.62], [-5.97, 14.09, 10.61], [-9.94, 10.16, 12.58], [-9.94, 12.03, 12.58], [-7.95, 14.09, 12.58], [-7.95, 12.13, 14.56], [-5.96, 14.09, 14.56], [-9.94, 10.16, 16.55], [-9.94, 12.03, 16.55], [-7.95, 14.09, 16.55], [-7.95, 12.13, 18.54], [-5.96, 14.09, 18.54], [-6.03, 14.2, 20.49], [-9.93, 12.0, 20.52], [-7.91, 14.07, 20.53], [-8.03, 12.08, 22.57], [-5.94, 14.08, 22.5], [-6.1, 14.1, 24.34], [-9.92, 11.81, 24.7], [-7.94, 14.03, 24.38], [-3.97, 4.06, 6.71], [-2.0, 6.01, 6.67], [-1.97, 6.11, 8.56], [-1.99, 8.01, 8.57], [-3.98, 6.02, 8.58], [-3.97, 4.05, 10.62], [-1.99, 6.01, 10.61], [-1.99, 6.13, 12.58], [-1.99, 7.99, 12.58], [-3.98, 6.01, 12.58], [-3.98, 4.05, 14.56], [-1.99, 6.01, 14.56], [-1.99, 6.13, 16.55], [-1.99, 7.99, 16.55], [-3.98, 6.01, 16.55], [-3.98, 4.05, 18.54], [-1.99, 6.01, 18.54], [-2.04, 6.15, 20.47], [-1.96, 7.98, 20.52], [-3.92, 6.01, 20.52], [-3.96, 4.09, 22.57], [-1.97, 6.01, 22.48], [-1.97, 6.18, 24.31], [-1.95, 7.99, 24.43], [-3.74, 5.97, 24.66], [-3.97, 8.1, 6.71], [-2.0, 10.04, 6.67], [-5.95, 6.11, 8.56], [-5.97, 8.01, 8.57], [-3.98, 10.06, 8.58], [-3.97, 8.09, 10.62], [-1.99, 10.05, 10.61], [-5.96, 6.13, 12.58], [-5.96, 7.99, 12.58], [-3.98, 10.05, 12.58], [-3.98, 8.09, 14.56], [-1.99, 10.05, 14.56], [-5.96, 6.13, 16.55], [-5.96, 7.99, 16.55], [-3.98, 10.05, 16.55], [-3.98, 8.09, 18.54], [-1.99, 10.05, 18.54], [-2.06, 10.17, 20.54], [-5.96, 7.98, 20.53], [-3.94, 10.04, 20.55], [-4.03, 8.07, 22.56], [-1.94, 10.03, 22.52], [-2.13, 10.11, 24.48], [-5.92, 7.88, 24.54], [-3.93, 9.99, 24.49], [0.01, 0.02, 6.71], [-9.95, 14.08, 6.67], [2.0, 2.07, 8.56], [1.99, 3.97, 8.57], [-0.01, 1.98, 8.58], [0.0, 0.01, 10.62], [-9.94, 14.09, 10.61], [1.99, 2.09, 12.58], [1.99, 3.95, 12.58], [0.0, 1.97, 12.58], [0.0, 0.01, 14.56], [-9.94, 14.09, 14.56], [1.99, 2.09, 16.55], [1.99, 3.95, 16.55], [0.0, 1.97, 16.55], [0.0, 0.01, 18.54], [-9.94, 14.09, 18.54], [1.93, 2.11, 20.53], [2.02, 3.95, 20.54], [0.04, 1.98, 20.52], [0.01, 0.05, 22.58], [-9.93, 14.08, 22.52], [1.97, 2.21, 24.47], [2.06, 3.98, 24.46], [0.14, 1.95, 24.57], [0.01, 4.06, 6.71], [1.98, 6.01, 6.67], [-1.97, 2.07, 8.56], [-1.99, 3.97, 8.57], [-0.01, 6.02, 8.58], [0.0, 4.05, 10.62], [1.99, 6.01, 10.61], [-1.99, 2.09, 12.58], [-1.99, 3.95, 12.58], [0.0, 6.01, 12.58], [0.0, 4.05, 14.56], [1.99, 6.01, 14.56], [-1.99, 2.09, 16.55], [-1.99, 3.95, 16.55], [0.0, 6.01, 16.55], [0.0, 4.05, 18.54], [1.99, 6.01, 18.54], [-2.04, 2.11, 20.53], [-1.96, 3.96, 20.52], [0.05, 6.02, 20.53], [0.01, 4.05, 22.57], [-1.94, 2.0, 22.53], [-2.06, 2.15, 24.47], [-1.89, 3.94, 24.53], [0.06, 6.03, 24.48], [-2.01, 2.03, 43.69], [-6.67, 12.34, 43.2], [2.17, 3.38, 43.17], [-1.3, 2.77, 43.13], [-10.24, 11.87, 43.17], [-9.41, 11.03, 43.19], [-11.06, 12.71, 43.15], [-0.58, 3.51, 42.56], [-8.45, 13.67, 41.37], [0.59, 1.68, 40.53], [-8.32, 10.8, 40.56], [-7.8, 14.3, 40.62], [1.11, 5.21, 40.52], [1.92, 4.36, 40.5], [0.3, 6.06, 40.53], [-7.16, 14.94, 39.87], [-1.22, 3.03, 38.59], [-5.92, 13.16, 37.82], [2.97, 4.05, 37.87], [-0.48, 3.56, 37.84], [-9.43, 12.64, 37.84], [-8.4, 12.09, 37.89], [-10.46, 13.2, 37.78], [0.27, 4.09, 37.1], [-7.76, 14.56, 35.9], [1.46, 2.48, 35.13], [-7.54, 11.55, 35.18], [-7.01, 15.09, 35.15], [1.93, 6.01, 35.15], [-1.02, 1.41, 35.21], [0.9, 6.56, 35.1], [-10.24, 11.59, 34.41], [-0.38, 3.88, 33.21], [-9.05, 9.98, 32.44], [-0.16, 0.87, 32.49], [0.37, 4.42, 32.47], [-8.59, 13.5, 32.46], [-7.56, 12.94, 32.52], [-9.61, 14.06, 32.41], [1.11, 4.95, 31.72], [-10.97, 11.16, 30.53], [2.06, 3.05, 29.72], [-6.65, 12.45, 29.86], [-10.25, 11.78, 29.84], [-1.26, 2.62, 29.72], [-0.53, 1.72, 29.62], [-2.01, 3.53, 29.82], [-9.53, 12.39, 29.14], [0.44, 4.63, 27.92], [-8.46, 10.49, 27.21], [0.26, 0.45, 26.76], [1.16, 5.26, 27.26], [-8.35, 13.87, 26.98], [-7.25, 13.61, 27.27], [-9.45, 14.18, 26.67], [1.92, 5.92, 26.64], [-7.97, 8.09, 43.69], [-0.71, 6.29, 43.2], [-3.79, 9.44, 43.17], [-7.26, 8.82, 43.13], [-4.27, 5.82, 43.17], [-3.45, 4.98, 43.19], [-5.09, 6.66, 43.15], [-6.54, 9.57, 42.56], [-2.48, 7.61, 41.37], [-5.38, 7.73, 40.53], [-2.35, 4.74, 40.56], [-1.84, 8.24, 40.62], [-4.86, 11.26, 40.52], [-4.04, 10.41, 40.5], [-5.67, 12.11, 40.53], [-1.2, 8.88, 39.87], [-7.19, 9.08, 38.59], [0.05, 7.1, 37.82], [-2.99, 10.11, 37.87], [-6.44, 9.62, 37.84], [-3.47, 6.59, 37.84], [-2.44, 6.03, 37.89], [-4.49, 7.14, 37.78], [-5.7, 10.15, 37.1], [-1.79, 8.5, 35.9], [-4.5, 8.54, 35.13], [-1.58, 5.49, 35.18], [-1.05, 9.04, 35.15], [-4.04, 12.06, 35.15], [-6.99, 7.47, 35.21], [-5.07, 12.62, 35.1], [-4.28, 5.53, 34.41], [-6.34, 9.94, 33.21], [-3.08, 3.92, 32.44], [-6.13, 6.93, 32.49], [-5.6, 10.47, 32.47], [-2.62, 7.44, 32.46], [-1.59, 6.89, 32.52], [-3.65, 8.0, 32.41], [-4.85, 11.01, 31.72], [-4.83, 5.25, 30.45], [-3.59, 9.47, 29.7], [-0.73, 6.34, 29.87], [-4.15, 5.91, 29.75], [-6.98, 9.02, 29.93], [-6.17, 8.17, 29.94], [-7.8, 9.87, 29.92], [-3.46, 6.55, 29.05], [-5.83, 10.08, 26.65], [-2.3, 4.55, 27.17], [-4.18, 7.88, 26.51], [-5.22, 10.9, 27.26], [-1.45, 8.64, 27.02], [-1.01, 7.61, 27.34], [-1.93, 9.68, 26.7], [-4.65, 11.68, 27.91]], "largest_force_eV_per_A": 0.062}, "notes_on_the_results": {"warnings": ["The joined cell has rearranged, moving an atom of N in KN₃ by 1.7 Å, and another search could end elsewhere.", "In the joined cell, through much of the slab of KN₃, some distances between neighbours have changed by about 0.3 Å beyond any strain, so it may no longer have the structure that is named."]}, "run_times": ["structure search with the learned potential PET-MAD and D3 (262 atoms): 1,166 s on 16 vCPUs (AMD EPYC).", "r²SCAN+rVV10 potentials and edges of a bulk crystal in our DFT code, 2 runs (5 to 8 atoms): 4 to 7 s each on 16 vCPUs (AMD EPYC, Intel Xeon).", "HSE06 band edges of a bulk crystal in our DFT code, 2 runs (5 to 8 atoms): 11 to 14 s each on 16 vCPUs (AMD EPYC, Intel Xeon).", "r²SCAN+rVV10 relaxation of a slab in our DFT code, 5 runs (112 to 262 atoms): 175 to 4,116 s each on 16 vCPUs (Intel Xeon).", "r²SCAN+rVV10 single point of a slab in our DFT code, 5 runs (112 to 262 atoms): 142 to 798 s each on 16 vCPUs (Intel Xeon)."]}